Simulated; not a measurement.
{"formula": "Al3AsTe3", "space_group": "Cm", "property": "effective masses", "method": {"name": "r²SCAN+rVV10 without spin–orbit coupling or phonons, as the bare bands' conductivity masses, averaged over each edge's carriers at 300 K", "program": "The DFT code and BoltzTraP2 26.3.1", "known_error": "In our tests against HSE06 with spin–orbit coupling, r²SCAN's mean masses were 8% off for the electrons of 12 semiconductors and 13% off for the holes of nine, which were mostly too light."}, "notes": ["A carrier's mass is the harmonic mean over directions.", "The distance to the next band is the least at one k-point, among the states within 0.1 eV of the edge.", "Spin–orbit coupling on its heavy atoms can change the masses markedly.", "Coordinates of k are in the reciprocal axes of the conventional cell.", "The remaining notes are on the crystal's structure and ground state.", "Without spin–orbit coupling, a narrow gap in r²SCAN+rVV10 of a compound of Sb, Te, Hg or Tl can be too wide as well as too narrow."], "caution": "Some of these results are doubtful; see the notes after them.", "structure": {"cell": {"a": 13.712, "b": 4.106, "c": 7.215, "beta": 99.01}, "sites": [["Al", "2a", 0, 0, 0], ["Al", "2a", 0.2459, 0, 0.7811], ["Al", "2a", 0.4973, 0, 0.5325], ["As", "2a", 0.4299, 0, 0.8302], ["Te", "2a", 0.1869, 0, 0.0964], ["Te", "2a", 0.6904, 0, 0.554], ["Te", "2a", 0.9228, 0, 0.3243]], "relaxed_in": "r²SCAN+rVV10", "starting_structure": "a guess, made by putting other elements into a known structure and scaling its cell"}, "values": {"electron_mass_mₑ": 0.35, "electron_masses_by_direction_mₑ": {"at 2° from c": 0.2, "along b": 0.48, "at 2° from the normal to the bc plane": 0.66}, "electron_density_of_states_mass_mₑ": 0.84, "effective_density_of_conduction_states_at_300_K_per_cm3": 1.9e+19, "conduction_bottom_at": "zone-boundary point k = (0.5, 0.5, −0.5)", "distance_to_the_next_conduction_band_eV": 0.22, "hole_mass_mₑ": 0.69, "hole_masses_by_direction_mₑ": {"along b": 0.26, "at 4° from the normal to the ab plane": 2.6, "at 4° from a": 6.9}, "hole_density_of_states_mass_mₑ": 2.5, "effective_density_of_valence_states_at_300_K_per_cm3": 9.9e+19, "valence_top_at": "near k = (0.76, 0, −0.1)", "distance_to_the_next_valence_band_eV": 0.82}, "ground_state": {"method": "r²SCAN+rVV10", "program": "dft", "energy_above_hull_meV_per_atom": 23, "magnetic_order": "none"}, "notes_on_the_results": {"notes": ["With spin–orbit coupling the valence top is at Γ, so the holes' masses may differ from these.", "The remaining notes are on the crystal's structure and ground state.", "Another structure of this formula, one built by analogy in space group Pmn2_1, lies 7 meV per atom below the crystal."]}, "run_times": {"this_property": ["r²SCAN+rVV10 single point with band energies, 5 runs (7 atoms, 128 k-points): from 9 s (bands at 80 k-points) to 19 s (bands at 258 k-points) on 16 vCPUs (AMD EPYC), summing to 79 s.", "r²SCAN+rVV10 single point with band energies (7 atoms, 128 k-points, bands at 1 k-point): 13 s on 4 vCPUs (AMD EPYC).", "BoltzTraP2, band interpolation and Boltzmann transport (7 atoms, 3 bands, 571 irreducible k-points): 6 s on 4 vCPUs (AMD EPYC).", "Together these used 22 vCPU-minutes."]}}